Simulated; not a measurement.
{"material": "I-42d AgAlTe₂(101) on F-43m ThNiSn(110)", "family": "junctions of semiconductors and insulators", "design": {"substrate": "ThNiSn", "film": "AgAlTe2", "fit": 1}, "method": "One abrupt interface between two stoichiometric slabs in vacuum, at 0 K, with the film strained to the substrate. Indices are on the axes of each space group's standard setting. Each crystal was relaxed beforehand in r²SCAN+rVV10 in VASP. The learned potential PET-MAD ranked its faces and endings, and with D3 chose the arrangement, and but for magnetic metals and some other magnets set the film's thinning and inner displacements and each slab's far face, which DFT holds as they are. r²SCAN+rVV10 in our DFT code (PAW, 480 eV, dipole correction) relaxed up to 6 Å on each side of the interface, and the same atoms of each slab alone, for up to three pairs of endings. The values are those of the pair with the highest work of separation less the cost of its two cuts, which is the potential's less what the bare slabs gain in DFT. Band edges are those of the unstrained bulk crystals in HSE06, plus any spin–orbit shift from r²SCAN in VASP, lined up by the atoms' potentials in each slab's middle, and followed to the interface along any field there.", "check_against_measurements": {"summary": "The valence offsets were compared with published measurements on 103 pairs, whatever face was measured, and the conduction offsets on 40, many of them derived from measured gaps. They were 0.91 and 0.93 eV off (root mean square). Half of the valence offsets were within 0.38 eV, but 19 missed by over 1 eV, and the worst by 3.9 eV. Sorted afterwards, those with a face that is said to be made neutral by a partly filled plane, or with a warning of a field, did no better than predicting no change, and those with a gap of over 6 eV were about 1.2 eV off. The work and the dipole are unchecked. About a fifth of the library was added after this comparison: most of its magnets, ordered alloys and semimetals, every crystal of over 24 atoms, and those with Pr, Nd or a noble gas.", "properties": {"valence offset": {"bar": "missed, with a mean error in a change of 0.92 eV, against a bar of 0.35 and 1.76 for predicting no change", "least_change_taken_as_resolved": "0.95 eV"}, "conduction offset": {"bar": "missed, with a mean error in a change of 0.70 eV, against a bar of 0.35 and 1.42 for predicting no change", "least_change_taken_as_resolved": "0.95 eV"}}}, "known_limit": "Our DFT code often warns that a k-mesh, which is shifted off Γ, lacks the crystal's symmetry. For 107 bulk crystals with that warning, the HSE06 gaps were within 0.1 eV of VASP's. Its effect on the slabs is untested.", "warnings": ["Nothing tests how far the two crystals would react in time, or whether this interface could be grown. Other faces, endings or oxygen contents can give very different values."], "caution": "Some of these results are doubtful; see the notes after them.", "substrate": {"formula": "ThNiSn", "space_group": "F-43m", "lattice_lengths_A": [6.542, 6.542, 6.542], "face": "(110)", "cells_in_the_ending": 1, "outer_planes_before_relaxing": "ThNiSn, ThNiSn at 2.3 Å", "on_the_relaxed_bare_face": "each element's outermost atom lies at a depth of 0.0 Å for Sn, 0.1 Å for Th and 0.3 Å for Ni", "hse06_gap_eV": 0.23, "r2scan_rvv10_gap_without_spin_orbit_coupling_eV": 0.43, "spin_orbit_coupling_included": true, "bare_ionisation_energy_eV": 3.75, "bare_electron_affinity_eV": 3.52}, "film": {"formula": "AgAlTe2", "space_group": "I-42d", "lattice_lengths_A": [6.338, 6.338, 12.03], "face": "(101)", "cells_in_the_ending": 1, "outer_planes_before_relaxing": "Ag, Te at 0.7 Å, Ag at 1.4 Å, Te at 2.2 Å", "on_the_relaxed_bare_face": "each element's outermost atom lies at a depth of 0.0 Å for Te, 0.7 Å for Ag and 2.3 Å for Al", "note": "The lattice lengths are the unstrained crystal's, and the bare levels the strained film's.", "hse06_gap_eV": 1.96, "r2scan_rvv10_gap_without_spin_orbit_coupling_eV": 1.71, "spin_orbit_coupling_included": true, "bare_ionisation_energy_eV": 5.52, "bare_electron_affinity_eV": 3.56}, "fit": "2 cells of AgAlTe₂(101) on 3 of ThNiSn(110), with [010] along [001], in 90.8 Å² and 154 atoms; the film is strained by +3.2% and +2.1% in the plane and −2.7% along its normal", "values": {"valence_offset_eV": -0.85, "conduction_offset_eV": 0.88, "work_of_separation_J_per_m2": 1.37, "shortest_distance_across_A": 2.52, "interface_dipole_eV": 0.92, "alignment": "straddling (type I), with the lower conduction edge in ThNiSn and the higher valence edge in ThNiSn"}, "standard_errors": {"work_of_separation_J_per_m2": 0.02, "valence_offset_eV": 0.06, "conduction_offset_eV": 0.06, "interface_dipole_eV": 0.01, "shortest_distance_across_A": 0.11}, "definitions": {"valence_offset_eV": "The film's valence edge less the substrate's.", "conduction_offset_eV": "The film's conduction edge less the substrate's.", "work_of_separation_J_per_m2": "The energy to part the interface into two relaxed slabs, with the film still strained.", "shortest_distance_across_A": "The shortest distance between an atom of the substrate and one of the film.", "interface_dipole_eV": "How far joining raises the film's levels against the substrate's, from where a common vacuum level puts them.", "standard_errors": "Rough allowances for tied endings, a field in a slab, charge in r²SCAN's bands or a semimetal's gap on the k-mesh. They aren't statistical, and leave out the method's own error."}, "search": ["the learned potential PET-MAD, with D3's dispersion, relaxed 32 placings of 2 pairs of endings, and has a work of separation of 1.29 J/m² for this one", "ThNiSn ends, before relaxing and in one cell of its face, in ThNiSn, ThNiSn at 2.3 Å", "AgAlTe₂ ends, before relaxing and in one cell of its face, in Ag, Te at 0.7 Å, Ag at 1.4 Å, Te at 2.2 Å"], "other_endings": ["in the same DFT with AgAlTe₂ ending in Te, Al at 0.6 Å, Te at 1.3 Å, Al at 2.0 Å, which ranks 0.05 J/m² behind: valence offset −0.98 eV, conduction offset +0.75 eV, dipole +0.89 eV and work of separation 1.33 J/m², with a bare ionisation energy of 5.62 eV for AgAlTe₂ and Al–Ni nearest across (its joined cell's furthest atom, of Te, moved 1.06 Å; less sure, for next to no gap in the joined cell and states deep in a bare slab's gap)", "another pair of endings ties with the first, in this ranking or in the potential's alone, so its values could have come first"], "bonding": "shortest distance across 2.52 Å (Ag–Ni, the film's atom first); contacts within 1.17 times their covalent radii and 0.7 Å of both atoms' shortest: Ag–Ni 3.3 per nm² at 2.52–2.75 Å, Te–Ni 1.1 per nm² at 2.62 Å, Ag–Sn 5.5 per nm² at 2.78–2.88 Å, Te–Sn 1.1 per nm² at 2.93 Å, Ag–Th 2.2 per nm² at 3.14–3.43 Å, Te–Th 4.4 per nm² at 3.20–3.70 Å", "structure": {"cell_A": [[0.0, 6.542, 0.0], [-13.878, 0.0, 0.0], [0.0, 0.0, 57.6]], "symbols": "Th Ni Sn Th Ni Sn Th Ni Sn Th Ni Sn Th Ni Sn Th Ni Sn Th Ni Sn Th Ni Sn Th Ni Sn Th Ni Sn Th Ni Sn Th Ni Sn Th Ni Sn Th Ni Sn Th Ni Sn Th Ni Sn Th Ni Sn Th Ni Sn Th Ni Sn Th Ni Sn Th Ni Sn Th Ni Sn Th Ni Sn Th Ni Sn Th Ni Sn Th Ni Sn Th Ni Sn Th Ni Sn Th Ni Sn Th Ni Sn Te Al Te Al Te Ag Te Ag Te Al Te Al Te Ag Te Ag Te Al Te Al Te Ag Te Ag Te Al Te Al Te Ag Te Ag Te Al Te Al Te Ag Te Ag Te Al Te Al Te Ag Te Ag Te Al Te Al Te Ag Te Ag Te Al Te Al Te Ag Te Ag", "substrate_atoms": 90, "positions_from_the_learned_potential_A": [[-6.94, 3.35, 7.32], [-9.26, 1.61, 7.46], [-6.95, 0.12, 7.21], [-9.25, 0.03, 9.54], [-6.94, 4.89, 9.56], [-4.63, 3.31, 9.58], [-6.94, 3.27, 11.88], [-4.63, 1.64, 11.88], [-6.94, 0.0, 11.88], [-9.25, 6.54, 14.2], [-6.94, 4.91, 14.2], [-9.25, 3.27, 14.2], [-6.94, 3.27, 16.51], [-9.25, 1.64, 16.51], [-6.94, 0.0, 16.51], [-9.25, 0.0, 18.82], [-6.94, 4.91, 18.82], [-9.25, 3.27, 18.82], [-6.94, 3.27, 21.14], [-9.25, 1.64, 21.14], [-6.94, 0.0, 21.14], [-9.25, 0.0, 23.45], [-6.94, 4.91, 23.45], [-9.25, 3.27, 23.45], [-6.98, 3.26, 25.69], [-9.25, 1.59, 25.78], [-6.91, 0.01, 25.74], [-9.12, 0.15, 28.16], [-6.93, 5.05, 27.86], [-9.18, 3.46, 27.96], [-2.32, 3.35, 7.32], [-4.63, 1.61, 7.46], [-2.32, 0.12, 7.21], [-4.63, 0.03, 9.54], [-2.32, 4.89, 9.56], [-13.88, 3.31, 9.58], [-2.31, 3.27, 11.88], [-0.0, 1.64, 11.88], [-2.31, 0.0, 11.88], [-4.63, 6.54, 14.2], [-2.31, 4.91, 14.2], [-4.63, 3.27, 14.2], [-2.31, 3.27, 16.51], [-4.63, 1.64, 16.51], [-2.31, 0.0, 16.51], [-4.63, 0.0, 18.82], [-2.31, 4.91, 18.82], [-4.63, 3.27, 18.82], [-2.31, 3.27, 21.14], [-4.63, 1.64, 21.14], [-2.31, 0.0, 21.14], [-4.63, 0.0, 23.45], [-2.31, 4.91, 23.45], [-4.63, 3.27, 23.45], [-2.25, 3.3, 25.75], [-4.64, 1.66, 25.83], [-2.34, 0.06, 25.74], [-4.69, 0.16, 28.16], [-2.4, 4.97, 27.75], [-4.68, 3.57, 27.81], [-11.57, 3.35, 7.32], [-0.0, 1.61, 7.46], [-11.57, 0.12, 7.21], [-0.0, 0.03, 9.54], [-11.57, 4.89, 9.56], [-9.25, 3.31, 9.58], [-11.57, 3.27, 11.88], [-9.25, 1.64, 11.88], [-11.57, 0.0, 11.88], [0.0, 6.54, 14.2], [-11.57, 4.91, 14.2], [0.0, 3.27, 14.2], [-11.57, 3.27, 16.51], [0.0, 1.64, 16.51], [-11.57, 0.0, 16.51], [0.0, 0.0, 18.82], [-11.57, 4.91, 18.82], [0.0, 3.27, 18.82], [-11.57, 3.27, 21.14], [0.0, 1.64, 21.14], [-11.57, 0.0, 21.14], [0.0, 0.0, 23.45], [-11.57, 4.91, 23.45], [0.0, 3.27, 23.45], [-11.57, 3.2, 25.77], [-13.87, 1.56, 25.87], [-11.56, 6.47, 25.85], [-0.09, 6.44, 28.13], [-11.57, 4.82, 28.03], [-13.81, 3.2, 28.13], [-12.08, 2.86, 50.39], [-10.19, 4.0, 49.13], [-7.86, 2.92, 49.44], [-12.8, 1.16, 48.57], [-10.65, 6.2, 47.88], [-8.37, 1.22, 47.25], [-13.36, 2.64, 46.46], [-11.26, 4.4, 45.82], [-9.09, 2.79, 45.03], [-7.08, 4.42, 44.41], [-11.91, 6.24, 43.75], [-9.78, 1.14, 43.09], [-7.75, 6.08, 42.48], [-12.47, 4.36, 41.74], [-10.36, 2.65, 41.02], [-8.27, 4.38, 40.31], [-13.02, 6.06, 39.57], [-11.0, 1.14, 38.96], [-8.89, 6.24, 38.29], [-6.76, 1.14, 37.63], [-11.67, 2.81, 37.02], [-9.45, 4.36, 36.28], [-7.34, 2.65, 35.56], [-12.19, 1.11, 34.85], [-10.0, 6.11, 34.16], [-8.03, 1.22, 33.48], [-12.83, 3.02, 32.89], [-10.7, 4.49, 32.24], [-8.74, 2.87, 31.49], [-0.02, 1.79, 30.65], [-11.5, 6.17, 30.28], [-11.32, 2.46, 29.48], [-5.14, 6.13, 50.39], [-3.25, 0.73, 49.13], [-0.92, 6.19, 49.44], [-5.86, 4.43, 48.57], [-3.71, 2.93, 47.88], [-1.43, 4.49, 47.25], [-6.42, 5.91, 46.46], [-4.32, 1.13, 45.82], [-2.15, 6.06, 45.03], [-0.14, 1.14, 44.41], [-4.97, 2.97, 43.75], [-2.84, 4.41, 43.09], [-0.81, 2.81, 42.48], [-5.53, 1.09, 41.74], [-3.42, 5.92, 41.02], [-1.33, 1.11, 40.31], [-6.08, 2.79, 39.57], [-4.06, 4.42, 38.96], [-1.95, 2.97, 38.29], [-13.7, 4.41, 37.63], [-4.73, 6.08, 37.02], [-2.51, 1.09, 36.28], [-0.4, 5.92, 35.56], [-5.25, 4.38, 34.85], [-3.05, 2.81, 34.13], [-1.06, 4.46, 33.48], [-5.97, 6.16, 32.83], [-3.74, 1.03, 32.32], [-1.78, 6.01, 31.39], [-6.82, 5.2, 30.36], [-4.94, 2.42, 30.47], [-2.3, 3.13, 29.57]], "relaxed_positions_A": [[-6.94, 3.35, 7.32], [-9.26, 1.61, 7.46], [-6.95, 0.12, 7.21], [-9.25, 0.03, 9.54], [-6.94, 4.89, 9.56], [-4.63, 3.31, 9.58], [-6.94, 3.27, 11.88], [-4.63, 1.64, 11.88], [-6.94, 0.0, 11.88], [-9.25, 6.54, 14.2], [-6.94, 4.91, 14.2], [-9.25, 3.27, 14.2], [-6.94, 3.27, 16.51], [-9.25, 1.64, 16.51], [-6.94, 0.0, 16.51], [-9.25, 0.0, 18.82], [-6.94, 4.91, 18.82], [-9.25, 3.27, 18.82], [-6.94, 3.27, 21.14], [-9.25, 1.64, 21.14], [-6.94, 0.0, 21.14], [-9.25, 0.0, 23.45], [-6.94, 4.91, 23.45], [-9.25, 3.27, 23.45], [-6.98, 3.26, 25.68], [-9.26, 1.59, 25.73], [-6.92, 0.02, 25.75], [-9.14, 0.2, 28.18], [-6.88, 5.07, 27.84], [-9.16, 3.48, 27.94], [-2.32, 3.35, 7.32], [-4.63, 1.61, 7.46], [-2.32, 0.12, 7.21], [-4.63, 0.03, 9.54], [-2.32, 4.89, 9.56], [-13.88, 3.31, 9.58], [-2.31, 3.27, 11.88], [0.0, 1.64, 11.88], [-2.31, 0.0, 11.88], [-4.63, 6.54, 14.2], [-2.31, 4.91, 14.2], [-4.63, 3.27, 14.2], [-2.31, 3.27, 16.51], [-4.63, 1.64, 16.51], [-2.31, 0.0, 16.51], [-4.63, 0.0, 18.82], [-2.31, 4.91, 18.82], [-4.63, 3.27, 18.82], [-2.31, 3.27, 21.14], [-4.63, 1.64, 21.14], [-2.31, 0.0, 21.14], [-4.63, 0.0, 23.45], [-2.31, 4.91, 23.45], [-4.63, 3.27, 23.45], [-2.26, 3.3, 25.75], [-4.62, 1.65, 25.85], [-2.34, 0.06, 25.78], [-4.69, 0.16, 28.2], [-2.34, 4.92, 27.76], [-4.69, 3.58, 27.82], [-11.57, 3.35, 7.32], [-0.0, 1.61, 7.46], [-11.57, 0.12, 7.21], [-0.0, 0.03, 9.54], [-11.57, 4.89, 9.56], [-9.25, 3.31, 9.58], [-11.57, 3.27, 11.88], [-9.25, 1.64, 11.88], [-11.57, 0.0, 11.88], [0.0, 6.54, 14.2], [-11.57, 4.91, 14.2], [0.0, 3.27, 14.2], [-11.57, 3.27, 16.51], [0.0, 1.64, 16.51], [-11.57, 0.0, 16.51], [0.0, 0.0, 18.82], [-11.57, 4.91, 18.82], [0.0, 3.27, 18.82], [-11.57, 3.27, 21.14], [0.0, 1.64, 21.14], [-11.57, 0.0, 21.14], [0.0, 0.0, 23.45], [-11.57, 4.91, 23.45], [0.0, 3.27, 23.45], [-11.57, 3.25, 25.77], [-13.88, 1.57, 25.87], [-11.55, 6.52, 25.84], [-0.04, 6.52, 28.13], [-11.57, 4.93, 27.98], [-13.87, 3.28, 28.1], [-12.08, 2.8, 50.4], [-10.19, 3.94, 49.14], [-7.85, 2.87, 49.44], [-12.8, 1.1, 48.58], [-10.64, 6.15, 47.89], [-8.37, 1.17, 47.26], [-13.36, 2.59, 46.47], [-11.26, 4.35, 45.82], [-9.09, 2.74, 45.04], [-7.08, 4.36, 44.42], [-11.9, 6.19, 43.75], [-9.77, 1.09, 43.1], [-7.74, 6.03, 42.49], [-12.46, 4.31, 41.74], [-10.36, 2.6, 41.03], [-8.27, 4.33, 40.31], [-13.01, 6.01, 39.58], [-11.0, 1.09, 38.97], [-8.89, 6.19, 38.3], [-6.76, 1.09, 37.64], [-11.67, 2.76, 37.03], [-9.45, 4.31, 36.29], [-7.34, 2.6, 35.57], [-12.19, 1.06, 34.86], [-9.99, 6.06, 34.18], [-8.02, 1.17, 33.47], [-12.81, 2.99, 32.89], [-10.67, 4.46, 32.21], [-8.71, 2.82, 31.52], [-0.03, 1.92, 30.6], [-11.48, 6.15, 30.29], [-11.38, 2.53, 29.32], [-5.14, 6.07, 50.4], [-3.25, 0.67, 49.14], [-0.91, 6.14, 49.44], [-5.86, 4.38, 48.58], [-3.7, 2.88, 47.89], [-1.43, 4.44, 47.26], [-6.42, 5.86, 46.47], [-4.32, 1.07, 45.82], [-2.15, 6.01, 45.04], [-0.14, 1.09, 44.42], [-4.96, 2.92, 43.75], [-2.83, 4.36, 43.1], [-0.8, 2.76, 42.49], [-5.53, 1.04, 41.74], [-3.42, 5.87, 41.03], [-1.33, 1.06, 40.31], [-6.08, 2.74, 39.58], [-4.06, 4.36, 38.97], [-1.95, 2.92, 38.3], [-13.7, 4.36, 37.64], [-4.73, 6.03, 37.03], [-2.51, 1.04, 36.29], [-0.4, 5.87, 35.57], [-5.25, 4.33, 34.86], [-3.03, 2.75, 34.13], [-1.07, 4.42, 33.44], [-5.94, 6.12, 32.87], [-3.75, 1.01, 32.27], [-1.8, 5.99, 31.34], [-6.88, 5.35, 30.34], [-5.03, 2.4, 30.48], [-2.41, 2.87, 29.42]], "largest_force_eV_per_A": 0.037}, "notes_on_the_results": {"warnings": ["Alone, the slab of ThNiSn has states deep in its gap, as a face that isn't fully reconstructed does. Its bare levels, the dipole and the work may therefore be far from a real surface's, and so may the line-up where the crystals hardly bond.", "The joined cell has rearranged, moving an atom of Ag in AgAlTe₂ by 2.7 Å, and another search could end elsewhere.", "The crystals have begun to react or mix, and the values include that. These atoms have lost at least half of their shortest bonds to their own crystal, and are bonded to the other: 1 Ag of AgAlTe₂ (from Te to Ni).", "Alone, the slab of AgAlTe₂ has rearranged, moving an atom of Ag by 1.4 Å. Its bare levels are that slab's, and the work is measured against it."]}, "run_times": ["structure search with the learned potential PET-MAD and D3 (154 atoms): 254 s on 16 vCPUs (AMD EPYC).", "r²SCAN+rVV10 potentials and edges of a bulk crystal in our DFT code, 2 runs (3 to 8 atoms): 5 to 6 s each on 16 vCPUs (AMD EPYC).", "HSE06 band edges of a bulk crystal in our DFT code, 2 runs (3 to 8 atoms): 14 to 17 s each on 16 vCPUs (AMD EPYC).", "r²SCAN+rVV10 relaxation of a slab in our DFT code, 5 runs (64 to 154 atoms): 93 to 1,699 s each on 16 vCPUs (Intel Xeon).", "r²SCAN+rVV10 single point of a slab in our DFT code, 5 runs (64 to 154 atoms): 74 to 849 s each on 16 vCPUs (Intel Xeon)."]}